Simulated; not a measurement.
{"material": "Pm-3m ScF₃(110) on P-4m2 InGaP₂(100) [zincblende (110)]", "family": "junctions of semiconductors and insulators", "design": {"substrate": "InGaP2", "film": "ScF3", "fit": 1}, "method": "One abrupt interface between two stoichiometric slabs in vacuum, at 0 K, with the film strained to the substrate. Indices are on the axes of each space group's standard setting. Each crystal was relaxed beforehand in r²SCAN+rVV10 in VASP. The learned potential PET-MAD ranked its faces and endings, and with D3 chose the arrangement, and but for magnetic metals and some other magnets set the film's thinning and inner displacements and each slab's far face, which DFT holds as they are. r²SCAN+rVV10 in our DFT code (PAW, 480 eV, dipole correction) relaxed up to 6 Å on each side of the interface, and the same atoms of each slab alone, for up to three pairs of endings. The values are those of the pair with the highest work of separation less the cost of its two cuts, which is the potential's less what the bare slabs gain in DFT. Band edges are those of the unstrained bulk crystals in HSE06, plus any spin–orbit shift from r²SCAN in VASP, lined up by the atoms' potentials in each slab's middle, and followed to the interface along any field there.", "check_against_measurements": {"summary": "The valence offsets were compared with published measurements on 103 pairs, whatever face was measured, and the conduction offsets on 40, many of them derived from measured gaps. They were 0.91 and 0.93 eV off (root mean square). Half of the valence offsets were within 0.38 eV, but 19 missed by over 1 eV, and the worst by 3.9 eV. Sorted afterwards, those with a face that is said to be made neutral by a partly filled plane, or with a warning of a field, did no better than predicting no change, and those with a gap of over 6 eV were about 1.2 eV off. The work and the dipole are unchecked. About a fifth of the library was added after this comparison: most of its magnets, ordered alloys and semimetals, every crystal of over 24 atoms, and those with Pr, Nd or a noble gas.", "properties": {"valence offset": {"bar": "missed, with a mean error in a change of 0.92 eV, against a bar of 0.35 and 1.76 for predicting no change", "least_change_taken_as_resolved": "0.95 eV"}, "conduction offset": {"bar": "missed, with a mean error in a change of 0.70 eV, against a bar of 0.35 and 1.42 for predicting no change", "least_change_taken_as_resolved": "0.95 eV"}}}, "warnings": ["Under this face, InGaP₂'s ordered cell has planes with unlike shares of In and Ga, where a random alloy's are alike. So its bare levels and the values belong to this ordering and ending, and needn't be the alloy's.", "InGaP₂ is a small ordered cell, which stands for a crystal whose mixed atoms are usually disordered. Its gap and band edges may differ from a random one's by a few tenths of an eV.", "Nothing tests how far the two crystals would react in time, or whether this interface could be grown. Other faces, endings or oxygen contents can give very different values."], "caution": "Some of these results are doubtful; see the notes after them.", "substrate": {"formula": "InGaP2", "space_group": "P-4m2", "lattice_lengths_A": [3.985, 3.985, 5.709], "face": "(100)", "cells_in_the_ending": 1, "outer_planes_before_relaxing": "GaP, InP at 2.0 Å", "on_the_relaxed_bare_face": "each element's outermost atom lies at a depth of 0.0 Å for P, 0.7 Å for Ga and 2.1 Å for In", "hse06_gap_eV": 1.78, "r2scan_rvv10_gap_without_spin_orbit_coupling_eV": 1.39, "spin_orbit_coupling_included": true, "bare_ionisation_energy_eV": 5.76, "bare_electron_affinity_eV": 3.98}, "film": {"formula": "ScF3", "space_group": "Pm-3m", "lattice_lengths_A": [4.032, 4.032, 4.032], "face": "(110)", "cells_in_the_ending": 1, "outer_planes_before_relaxing": "F, ScF at 1.4 Å, F₂ at 2.9 Å (the cut goes through a plane of F₂, and leaves it partly filled, with F)", "on_the_relaxed_bare_face": "each element's outermost atom lies at a depth of 0.0 Å for F and 1.8 Å for Sc", "note": "The lattice lengths are the unstrained crystal's, and the bare levels the strained film's.", "hse06_gap_eV": 8.79, "r2scan_rvv10_gap_without_spin_orbit_coupling_eV": 6.98, "spin_orbit_coupling_included": false, "bare_ionisation_energy_eV": 12.89, "bare_electron_affinity_eV": 4.09}, "fit": "1 cell of ScF₃(110) on 1 of InGaP₂(100), with [001] along [010], in 22.7 Å² and 52 atoms; the film is strained by +0.1% and −1.2% in the plane and +0.1% along its normal", "values": {"valence_offset_eV": -5.69, "conduction_offset_eV": 1.33, "work_of_separation_J_per_m2": 0.99, "shortest_distance_across_A": 1.98, "interface_dipole_eV": 1.44, "alignment": "straddling (type I), with the lower conduction edge in InGaP₂ and the higher valence edge in InGaP₂"}, "standard_errors": {"work_of_separation_J_per_m2": 0.01, "valence_offset_eV": 0.08, "conduction_offset_eV": 0.08, "interface_dipole_eV": 0.25, "shortest_distance_across_A": 0.11}, "definitions": {"valence_offset_eV": "The film's valence edge less the substrate's.", "conduction_offset_eV": "The film's conduction edge less the substrate's.", "work_of_separation_J_per_m2": "The energy to part the interface into two relaxed slabs, with the film still strained.", "shortest_distance_across_A": "The shortest distance between an atom of the substrate and one of the film.", "interface_dipole_eV": "How far joining raises the film's levels against the substrate's, from where a common vacuum level puts them.", "standard_errors": "Rough allowances for tied endings, a field in a slab, charge in r²SCAN's bands or a semimetal's gap on the k-mesh. They aren't statistical, and leave out the method's own error."}, "search": ["the learned potential PET-MAD, with D3's dispersion, relaxed 32 placings of 2 pairs of endings, and has a work of separation of 0.97 J/m² for this one", "InGaP₂ ends, before relaxing and in one cell of its face, in GaP, InP at 2.0 Å", "ScF₃ ends, before relaxing and in one cell of its face, in F, ScF at 1.4 Å, F₂ at 2.9 Å (the cut goes through a plane of F₂, and leaves it partly filled, with F)", "InGaP₂'s indices are on its ordered cell's axes, and its (100) is the (110) face of its parent zincblende"], "other_endings": ["in the same DFT with InGaP₂ ending in InP, GaP at 2.0 Å, which ranks 0.01 J/m² behind: valence offset −5.53 eV, conduction offset +1.49 eV, dipole +1.94 eV and work of separation 0.98 J/m², with a bare ionisation energy of 5.42 eV for InGaP₂ and F–In nearest across (its joined cell's furthest atom, of F, moved 0.61 Å)", "another pair of endings ties with the first, in this ranking or in the potential's alone, so its values could have come first"], "bonding": "shortest distance across 1.98 Å (F–Ga, the film's atom first); contacts within 1.17 times their covalent radii and 0.7 Å of both atoms' shortest: F–Ga 4.4 per nm² at 1.98 Å, Sc–P 4.4 per nm² at 2.81 Å", "structure": {"cell_A": [[3.985, 0.0, 0.0], [0.0, 5.709, 0.0], [0.0, 0.0, 57.6]], "symbols": "In P Ga P In P Ga P In P Ga P In P Ga P In P Ga P In P Ga P F Sc F F F Sc F F F Sc F F F Sc F F F Sc F F F Sc F F F Sc F F", "substrate_atoms": 24, "positions_from_the_learned_potential_A": [[3.98, 5.31, 7.8], [1.99, 3.95, 7.24], [1.99, 2.84, 9.35], [0.0, 1.53, 9.38], [0.0, 5.7, 11.41], [1.99, 4.13, 11.38], [1.99, 2.85, 13.38], [0.0, 1.55, 13.38], [0.0, 0.0, 15.37], [1.99, 4.16, 15.37], [1.99, 2.85, 17.36], [0.0, 1.55, 17.36], [0.0, 0.0, 19.35], [1.99, 4.16, 19.35], [1.99, 2.85, 21.35], [0.0, 1.55, 21.35], [0.0, 0.0, 23.34], [1.99, 4.16, 23.34], [1.99, 2.84, 25.31], [3.98, 1.53, 25.35], [3.98, 0.03, 27.42], [1.98, 4.18, 27.24], [2.09, 2.74, 29.09], [0.03, 1.49, 29.49], [3.23, 4.85, 50.36], [3.24, 5.55, 48.67], [1.24, 0.12, 48.65], [3.24, 1.47, 47.43], [3.23, 4.18, 47.27], [3.24, 2.71, 45.87], [1.24, 2.72, 45.84], [3.23, 4.14, 44.46], [3.23, 1.29, 44.46], [3.23, 5.57, 43.03], [1.24, 5.57, 43.03], [3.23, 1.29, 41.6], [3.23, 4.14, 41.6], [3.23, 2.71, 40.17], [1.24, 2.71, 40.17], [3.23, 4.14, 38.75], [3.23, 1.29, 38.75], [3.23, 5.57, 37.32], [1.24, 5.57, 37.32], [3.23, 1.29, 35.89], [3.23, 4.14, 35.89], [3.24, 2.72, 34.5], [1.25, 2.7, 34.45], [3.28, 4.19, 33.1], [3.2, 1.43, 32.92], [3.24, 5.58, 31.69], [1.24, 5.64, 31.9], [2.64, 4.17, 30.34]], "relaxed_positions_A": [[3.98, 5.31, 7.8], [1.99, 3.95, 7.24], [1.99, 2.84, 9.35], [0.0, 1.53, 9.38], [0.0, 5.7, 11.41], [1.99, 4.13, 11.38], [1.99, 2.85, 13.38], [0.0, 1.55, 13.38], [0.0, 0.0, 15.37], [1.99, 4.16, 15.37], [1.99, 2.85, 17.36], [0.0, 1.55, 17.36], [0.0, 0.0, 19.35], [1.99, 4.16, 19.35], [1.99, 2.85, 21.35], [0.0, 1.55, 21.35], [0.0, 0.0, 23.34], [1.99, 4.16, 23.34], [1.99, 2.84, 25.3], [3.98, 1.53, 25.37], [3.98, 0.03, 27.43], [1.99, 4.18, 27.25], [2.08, 2.74, 29.1], [0.04, 1.5, 29.53], [3.23, 4.87, 50.37], [3.24, 5.56, 48.67], [1.24, 0.13, 48.65], [3.23, 1.48, 47.43], [3.23, 4.19, 47.27], [3.24, 2.72, 45.88], [1.24, 2.74, 45.85], [3.23, 4.16, 44.46], [3.23, 1.3, 44.46], [3.23, 5.58, 43.03], [1.24, 5.58, 43.03], [3.23, 1.3, 41.61], [3.23, 4.16, 41.61], [3.23, 2.73, 40.18], [1.24, 2.73, 40.18], [3.23, 4.16, 38.75], [3.23, 1.3, 38.75], [3.23, 5.58, 37.32], [1.24, 5.58, 37.32], [3.23, 1.3, 35.9], [3.23, 4.16, 35.9], [3.23, 2.73, 34.48], [1.24, 2.71, 34.5], [3.29, 4.19, 33.11], [3.19, 1.43, 32.95], [3.23, 5.59, 31.68], [1.23, 5.64, 31.95], [2.63, 4.17, 30.36]], "largest_force_eV_per_A": 0.065}, "notes_on_the_results": {"warnings": ["ScF₃'s bare levels, and so the dipole, are those of its partly filled plane, and may be far from a real surface's. So may the line-up, where the crystals hardly bond."]}, "run_times": ["structure search with the learned potential PET-MAD and D3 (52 atoms): 150 s on 16 vCPUs (Intel Xeon).", "r²SCAN+rVV10 potentials and edges of a bulk crystal in our DFT code, 2 runs (4 atoms): 5 to 6 s each on 16 vCPUs (AMD EPYC).", "HSE06 band edges of a bulk crystal in our DFT code, 2 runs (4 atoms): 5 to 8 s each on 16 vCPUs (AMD EPYC).", "r²SCAN+rVV10 relaxation of a slab in our DFT code, 5 runs (24 to 52 atoms): 32 to 187 s each on 16 vCPUs (Intel Xeon).", "r²SCAN+rVV10 single point of a slab in our DFT code, 5 runs (24 to 52 atoms): 13 to 49 s each on 16 vCPUs (AMD EPYC, Intel Xeon)."]}